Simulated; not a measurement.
{"material": "P6₃/mmc Ti₂AlN(0001) on R-3m KTbS₂(0001)", "family": "metals on semiconductors and insulators", "design": {"substrate": "KTbS2", "film": "Ti2AlN", "fit": 1}, "method": "One abrupt interface between two stoichiometric slabs in vacuum, at 0 K, with the film strained to the substrate. Indices are on the axes of each space group's standard setting. Each crystal was relaxed beforehand in r²SCAN+rVV10 in VASP. The learned potential PET-MAD ranked its faces and endings, and with D3 chose the arrangement, and but for magnetic metals and some other magnets set the film's thinning and inner displacements and each slab's far face, which DFT holds as they are. r²SCAN+rVV10 in our DFT code (PAW, 480 eV, dipole correction) relaxed up to 6 Å on each side of the interface, and the same atoms of each slab alone, for up to three pairs of endings. The values are those of the pair with the highest work of separation less the cost of its two cuts, which is the potential's less what the bare slabs gain in DFT. Band edges are those of the unstrained bulk crystals in HSE06, plus any spin–orbit shift from r²SCAN in VASP, lined up by the atoms' potentials in each slab's middle, and followed to the interface along any field there.", "check_against_measurements": {"summary": "The barriers were compared with published measurements on 249 pairs, whatever face was measured and with a pair's two barriers related by its measured gap, and were 0.45 eV off for electrons and 0.53 for holes (root mean square), with the largest misses on wide gaps. Their differences between two substrates under one metal beat predicting none, though for electrons only narrowly without the gaps of over 5 eV, but those between two metals on one substrate didn't: they were 0.44 eV off against 0.38, though 70% of those measured at 0.2 eV or more had the right sign. The works were compared with those of 62 pairs, mostly from liquid drops on ceramics or glass and then raised by 28% (the median by which the solid metals' calculated surface energies exceed their liquids' measured surface tensions), and were 0.76 J/m² too high on average, most of all on nitrides, SiC and diamond, and their differences were worse than predicting none (1.04 against 0.54 J/m²). The dipole is unchecked. Where two metals' barriers were calculated to differ by 0.65 eV or more, the measured difference was typically a third of that, so a ranking of metals is the calculation's, and may not hold in real contacts. The 25 electron barriers that were calculated at 0.6 eV or less, with 1.5 eV or more for holes, were 0.5 eV too low on average. About a fifth of the library was added after this comparison: most of its magnets, ordered alloys and semimetals, every crystal of over 24 atoms, and those with Pr, Nd or a noble gas. Eleven electron barriers with those metals, seven of them Cr's, were then 0.77 eV off, or 0.43 without Cr on BN, which was 2.2 eV too low. Three more were stopped unfinished.", "properties": {"electron barrier": {"bar": "missed, with an error in a change of substrate of 0.63 eV, against a bar of 0.40 and 1.31 for predicting no change", "least_change_taken_as_resolved": "0.65 eV"}, "hole barrier": {"bar": "missed, with an error in a change of substrate of 0.80 eV, against a bar of 0.40 and 1.71 for predicting no change", "least_change_taken_as_resolved": "0.8 eV"}}, "failed": {"a barrier's change between two metals on one substrate": "an error of 0.44 eV, against a bar of 0.40 and 0.38 for predicting no change", "work of separation": "an error in a change of 1.04 J/m², against a bar of 0.45 and 0.54 for predicting no change"}}, "known_limit": "Against measurements of liquid metals on crystals with a gap, this method's works of separation did worse than predicting no change. They are those of ideal, clean faces, and can be many times the measured ones, above all on diamond, SiC and nitrides. Where our DFT code holds a lanthanide's 4f shell in the core, it uses pslibrary's PAW files with an added f projector. That projector was set by agreement with VASP, so a repeat in VASP isn't wholly independent.", "warnings": ["The 4f electrons of Tb are held in the core, as for a trivalent atom, by pslibrary's PAW files with an added f projector that was set by agreement with VASP.", "Nothing tests how far the two crystals would react in time, or whether this interface could be grown. Other faces, endings or oxygen contents can give very different values."], "caution": "Some of these results are doubtful; see the notes after them.", "substrate": {"formula": "KTbS2", "space_group": "R-3m", "lattice_lengths_A": [4.038, 4.038, 21.829], "face": "(0001)", "cells_in_the_ending": 2, "outer_planes_before_relaxing": "K, S₂ at 2.1 Å", "on_the_relaxed_bare_face": "each element's outermost atom lies at a depth of 0.0 Å for K, 1.8 Å for S and 3.3 Å for Tb", "hse06_gap_eV": 3.14, "r2scan_rvv10_gap_without_spin_orbit_coupling_eV": 2.6, "spin_orbit_coupling_included": true, "bare_ionisation_energy_eV": 2.39, "bare_electron_affinity_eV": -0.76}, "film": {"formula": "Ti2AlN", "space_group": "P6_3/mmc", "lattice_lengths_A": [2.975, 2.975, 13.605], "face": "(0001)", "cells_in_the_ending": 1, "outer_planes_before_relaxing": "Ti, N at 1.2 Å, Ti at 2.3 Å", "on_the_relaxed_bare_face": "each element's outermost atom lies at a depth of 0.0 Å for Ti, 1.1 Å for N and 4.5 Å for Al", "note": "The lattice lengths are the unstrained crystal's, and the bare levels the strained film's.", "bare_work_function_eV": 4.91}, "fit": "7 cells of Ti₂AlN(0001) on 4 of KTbS₂(0001), with [41-50] along [1-210], in 56.5 Å² and 104 atoms; the film is strained by +2.6% and +2.6% in the plane and −1.3% along its normal", "values": {"electron_barrier_eV": 2.88, "hole_barrier_eV": 0.26, "work_of_separation_J_per_m2": 0.32, "shortest_distance_across_A": 3.74, "interface_dipole_eV": 2.79}, "standard_errors": {"electron_barrier_eV": 0.2, "hole_barrier_eV": 0.2, "interface_dipole_eV": 0.2}, "definitions": {"electron_barrier_eV": "The substrate's conduction edge less the Fermi level.", "hole_barrier_eV": "The Fermi level less the substrate's valence edge.", "work_of_separation_J_per_m2": "The energy to part the interface into two relaxed slabs, with the film still strained.", "shortest_distance_across_A": "The shortest distance between an atom of the substrate and one of the film.", "interface_dipole_eV": "How far joining raises the film's levels against the substrate's, from where a common vacuum level puts them.", "standard_errors": "Rough allowances for tied endings, a field in a slab, charge in r²SCAN's bands or a semimetal's gap on the k-mesh. They aren't statistical, and leave out the method's own error."}, "search": ["the learned potential PET-MAD, with D3's dispersion, relaxed 32 placings of 2 pairs of endings, and has a work of separation of 0.48 J/m² for this one", "KTbS₂(0001) is made neutral by a partly filled outer plane, and ends, before relaxing and in 2 cells of its face, in K, S₂ at 2.1 Å", "Ti₂AlN ends, before relaxing and in one cell of its face, in Ti, N at 1.2 Å, Ti at 2.3 Å", "the potential has no spin, and was given Y in place of Tb"], "other_endings": ["in the same DFT with Ti₂AlN ending in Al, Ti at 2.2 Å, which ranks 0.09 J/m² behind: electron barrier 2.87 eV, hole barrier 0.27 eV, dipole +1.90 eV and work of separation 0.22 J/m², with a bare work function of 4.01 eV for Ti₂AlN and Al–K nearest across (its joined cell's furthest atom, of K, moved 0.30 Å; less sure, for charge in r²SCAN's own bands)"], "bonding": "shortest distance across 3.74 Å (Ti–K, the film's atom first); contacts within 1.17 times their covalent radii and 0.7 Å of both atoms' shortest: Ti–K 7.1 per nm² at 3.74–4.19 Å", "structure": {"cell_A": [[-8.076, 0.0, 0.0], [4.038, -6.994, 0.0], [0.0, 0.0, 50.4]], "symbols": "K S S Tb Tb S S K K S S Tb Tb S S K K S S Tb Tb S S K K S S Tb Tb S S K K S S Tb Tb S S K K S S Tb Tb S S K Al Ti N Ti Al Ti N Ti Al Ti N Ti Al Ti N Ti Al Ti N Ti Al Ti N Ti Al Ti N Ti Al Ti N Ti Al Ti N Ti Al Ti N Ti Al Ti N Ti Al Ti N Ti Al Ti N Ti Al Ti N Ti", "substrate_atoms": 48, "positions_from_the_learned_potential_A": [[-2.05, -3.51, 7.25], [-4.03, -4.66, 9.13], [-0.01, -4.67, 9.09], [0.02, -2.32, 10.56], [-2.04, -5.84, 10.61], [-2.0, -3.49, 12.07], [2.0, -3.51, 12.07], [0.0, -4.66, 14.2], [-4.04, -4.66, 14.2], [-2.02, -5.83, 16.35], [0.0, -2.33, 16.35], [-4.04, -6.99, 17.84], [-2.02, -3.5, 17.84], [-0.0, -4.66, 19.33], [-4.04, -4.66, 19.33], [0.0, -2.33, 21.48], [-2.02, -5.83, 21.48], [-2.03, -3.5, 23.54], [-4.02, -6.98, 23.54], [-4.05, -4.68, 25.11], [0.02, -4.65, 25.05], [0.0, -2.33, 26.48], [-2.0, -5.81, 26.52], [-1.96, -3.45, 28.47], [-4.07, -0.02, 7.25], [-6.05, -1.16, 9.13], [-2.03, -1.17, 9.09], [2.03, -5.82, 10.56], [-4.06, -2.34, 10.61], [0.02, -6.98, 12.07], [-0.02, -0.01, 12.07], [-2.02, -1.17, 14.2], [-6.06, -1.17, 14.2], [-4.04, -2.33, 16.35], [2.02, -5.83, 16.35], [-6.06, -3.5, 17.84], [0.0, -6.99, 17.84], [-2.02, -1.17, 19.33], [-6.06, -1.17, 19.33], [2.02, -5.83, 21.48], [-4.04, -2.33, 21.48], [-4.05, -0.0, 23.53], [-6.04, -3.49, 23.54], [-6.07, -1.17, 25.1], [-2.0, -1.16, 25.04], [2.01, -5.84, 26.49], [-4.02, -2.32, 26.52], [-4.03, -0.0, 28.5], [-3.25, -3.99, 43.15], [-1.52, -4.34, 40.94], [-2.67, -5.67, 39.79], [-3.25, -4.0, 38.67], [-1.52, -4.34, 36.48], [-3.25, -4.01, 34.28], [-2.66, -5.67, 33.19], [-1.51, -4.36, 32.03], [-0.36, -2.99, 43.15], [1.37, -3.34, 40.94], [0.21, -4.67, 39.79], [-0.37, -3.01, 38.67], [1.37, -3.34, 36.48], [-0.37, -3.01, 34.27], [0.2, -4.68, 33.19], [1.36, -3.34, 32.09], [-2.67, -1.0, 43.15], [-0.94, -1.34, 40.94], [-2.1, -2.67, 39.79], [-2.67, -1.01, 38.67], [-0.94, -1.34, 36.48], [-2.67, -1.01, 34.28], [-2.11, -2.68, 33.19], [-0.95, -1.35, 32.04], [-5.56, -1.99, 43.15], [-3.83, -2.34, 40.94], [-4.98, -3.67, 39.79], [-5.56, -2.01, 38.67], [-3.82, -2.34, 36.48], [-5.55, -2.0, 34.28], [-4.97, -3.66, 33.18], [-3.82, -2.34, 32.01], [-3.83, -6.99, 43.15], [-6.13, -0.34, 40.94], [0.79, -1.67, 39.79], [-7.86, -0.01, 38.67], [-6.13, -0.34, 36.48], [-7.87, -0.01, 34.27], [0.79, -1.67, 33.18], [-6.13, -0.34, 32.04], [1.94, -4.99, 43.15], [-4.4, -5.34, 40.94], [2.52, -6.67, 39.79], [1.94, -5.0, 38.67], [-4.4, -5.34, 36.48], [1.94, -5.0, 34.28], [2.51, -6.67, 33.19], [-4.4, -5.34, 32.08], [-0.94, -5.99, 43.15], [0.79, -6.33, 40.94], [-4.4, -0.67, 39.79], [-0.94, -6.0, 38.67], [0.79, -6.34, 36.48], [-0.94, -6.01, 34.28], [-4.39, -0.68, 33.19], [0.79, -6.34, 32.03]], "relaxed_positions_A": [[-2.05, -3.51, 7.25], [-4.03, -4.66, 9.13], [-0.01, -4.67, 9.09], [0.02, -2.32, 10.56], [-2.04, -5.84, 10.61], [-2.0, -3.49, 12.07], [2.0, -3.51, 12.07], [0.0, -4.66, 14.2], [-4.04, -4.66, 14.2], [-2.02, -5.83, 16.35], [0.0, -2.33, 16.35], [-4.04, -6.99, 17.84], [-2.02, -3.5, 17.84], [0.0, -4.66, 19.33], [-4.04, -4.66, 19.33], [0.0, -2.33, 21.48], [-2.02, -5.83, 21.48], [-2.03, -3.5, 23.59], [-4.02, -6.99, 23.59], [-4.05, -4.67, 25.13], [0.02, -4.65, 25.08], [-0.01, -2.34, 26.54], [-2.01, -5.82, 26.57], [-2.0, -3.49, 28.52], [-4.07, -0.02, 7.25], [-6.05, -1.16, 9.13], [-2.03, -1.17, 9.09], [2.03, -5.82, 10.56], [-4.06, -2.34, 10.61], [0.02, -6.98, 12.07], [-0.02, -0.01, 12.07], [-2.02, -1.17, 14.2], [-6.06, -1.17, 14.2], [-4.04, -2.33, 16.35], [2.02, -5.83, 16.35], [-6.06, -3.5, 17.84], [0.0, -6.99, 17.84], [-2.02, -1.17, 19.33], [-6.06, -1.17, 19.33], [2.02, -5.83, 21.48], [-4.04, -2.33, 21.48], [-4.05, -0.01, 23.59], [-6.04, -3.49, 23.59], [-6.07, -1.17, 25.13], [-2.0, -1.16, 25.08], [2.01, -5.84, 26.54], [-4.02, -2.32, 26.57], [-4.03, 0.01, 28.52], [-3.26, -4.0, 43.23], [-1.53, -4.35, 41.02], [-2.68, -5.68, 39.87], [-3.26, -4.02, 38.75], [-1.52, -4.35, 36.56], [-3.26, -4.01, 34.34], [-2.69, -5.67, 33.2], [-1.54, -4.34, 32.13], [-0.37, -3.01, 43.23], [1.36, -3.35, 41.02], [0.2, -4.68, 39.87], [-0.37, -3.02, 38.75], [1.36, -3.35, 36.56], [-0.36, -3.0, 34.34], [0.21, -4.67, 33.21], [1.34, -3.34, 32.08], [-2.68, -1.01, 43.23], [-0.95, -1.35, 41.02], [-2.1, -2.68, 39.87], [-2.68, -1.02, 38.75], [-0.95, -1.35, 36.56], [-2.67, -1.01, 34.35], [-2.11, -2.67, 33.21], [-0.97, -1.35, 32.1], [-5.56, -2.01, 43.23], [-3.83, -2.35, 41.02], [-4.99, -3.68, 39.87], [-5.56, -2.02, 38.75], [-3.83, -2.35, 36.56], [-5.56, -2.01, 34.34], [-4.99, -3.68, 33.18], [-3.84, -2.33, 32.11], [-3.83, -7.0, 43.23], [-6.14, -0.35, 41.02], [0.78, -1.68, 39.87], [-7.87, -0.02, 38.75], [-6.14, -0.35, 36.56], [-7.87, -0.01, 34.34], [0.78, -1.68, 33.18], [-6.15, -0.33, 32.11], [1.94, -5.0, 43.23], [-4.41, -5.35, 41.02], [2.51, -6.68, 39.87], [1.94, -5.02, 38.75], [-4.41, -5.35, 36.56], [1.94, -5.0, 34.34], [2.52, -6.67, 33.19], [-4.42, -5.34, 32.09], [-0.95, -6.0, 43.23], [0.78, -6.35, 41.02], [-4.41, -0.68, 39.87], [-0.95, -6.01, 38.75], [0.78, -6.35, 36.56], [-0.95, -6.0, 34.35], [-4.42, -0.68, 33.21], [0.76, -6.34, 32.13]], "largest_force_eV_per_A": 0.051}, "notes_on_the_results": {"warnings": ["KTbS₂'s bare levels, and so the dipole, are those of its partly filled plane, and may be far from a real surface's. So may the line-up, where the crystals hardly bond.", "The Fermi level has reached r²SCAN's own valence band, whose carriers hold it back, so the barriers are less sure. The edges are read just behind the relaxed atoms."]}, "run_times": ["structure search with the learned potential PET-MAD and D3 (104 atoms): 87 s on 16 vCPUs (AMD EPYC).", "r²SCAN+rVV10 potentials and edges of a bulk crystal in our DFT code (4 atoms): 4 s on 16 vCPUs (AMD EPYC).", "HSE06 band edges of a bulk crystal in our DFT code (4 atoms): 38 s on 16 vCPUs (Intel Xeon).", "r²SCAN+rVV10 relaxation of a slab in our DFT code, 5 runs (48 to 104 atoms): 32 to 550 s each on 16 vCPUs (Intel Xeon).", "r²SCAN+rVV10 single point of a slab in our DFT code, 5 runs (48 to 104 atoms): 51 to 649 s each on 16 vCPUs (AMD EPYC, Intel Xeon)."]}